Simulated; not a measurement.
{"material": "R-3m MgCN₂(01-12) on P6₃/mmc WSe₂(0001)", "family": "junctions of semiconductors and insulators", "design": {"substrate": "WSe2", "film": "MgCN2", "fit": 1}, "method": "One abrupt interface between two stoichiometric slabs in vacuum, at 0 K, with the film strained to the substrate. Indices are on the axes of each space group's standard setting. Each crystal was relaxed beforehand in r²SCAN+rVV10 in VASP. The learned potential PET-MAD ranked its faces and endings, and with D3 chose the arrangement, and but for magnetic metals and some other magnets set the film's thinning and inner displacements and each slab's far face, which DFT holds as they are. r²SCAN+rVV10 in our DFT code (PAW, 480 eV, dipole correction) relaxed up to 6 Å on each side of the interface, and the same atoms of each slab alone, for up to three pairs of endings. The values are those of the pair with the highest work of separation less the cost of its two cuts, which is the potential's less what the bare slabs gain in DFT. Band edges are those of the unstrained bulk crystals in HSE06, plus any spin–orbit shift from r²SCAN in VASP, lined up by the atoms' potentials in each slab's middle, and followed to the interface along any field there.", "check_against_measurements": {"summary": "The valence offsets were compared with published measurements on 103 pairs, whatever face was measured, and the conduction offsets on 40, many of them derived from measured gaps. They were 0.91 and 0.93 eV off (root mean square). Half of the valence offsets were within 0.38 eV, but 19 missed by over 1 eV, and the worst by 3.9 eV. Sorted afterwards, those with a face that is said to be made neutral by a partly filled plane, or with a warning of a field, did no better than predicting no change, and those with a gap of over 6 eV were about 1.2 eV off. The work and the dipole are unchecked. About a fifth of the library was added after this comparison: most of its magnets, ordered alloys and semimetals, every crystal of over 24 atoms, and those with Pr, Nd or a noble gas.", "properties": {"valence offset": {"bar": "missed, with a mean error in a change of 0.92 eV, against a bar of 0.35 and 1.76 for predicting no change", "least_change_taken_as_resolved": "0.95 eV"}, "conduction offset": {"bar": "missed, with a mean error in a change of 0.70 eV, against a bar of 0.35 and 1.42 for predicting no change", "least_change_taken_as_resolved": "0.95 eV"}}}, "known_limit": "Our DFT code often warns that a k-mesh, which is shifted off Γ, lacks the crystal's symmetry. For 107 bulk crystals with that warning, the HSE06 gaps were within 0.1 eV of VASP's. Its effect on the slabs is untested.", "warnings": ["Nothing tests how far the two crystals would react in time, or whether this interface could be grown. Other faces, endings or oxygen contents can give very different values."], "caution": "Some of these results are doubtful; see the notes after them.", "substrate": {"formula": "WSe2", "space_group": "P6_3/mmc", "lattice_lengths_A": [3.299, 3.299, 13.083], "face": "(0001)", "cells_in_the_ending": 1, "outer_planes_before_relaxing": "Se, W at 1.7 Å", "on_the_relaxed_bare_face": "each element's outermost atom lies at a depth of 0.0 Å for Se and 1.7 Å for W", "hse06_gap_eV": 1.42, "r2scan_rvv10_gap_without_spin_orbit_coupling_eV": 1.12, "spin_orbit_coupling_included": true, "bare_ionisation_energy_eV": 5.12, "bare_electron_affinity_eV": 3.7}, "film": {"formula": "MgCN2", "space_group": "R-3m", "lattice_lengths_A": [3.243, 3.243, 14.116], "face": "(01-12)", "cells_in_the_ending": 1, "outer_planes_before_relaxing": "N, MgC at 0.5 Å, N at 0.9 Å, N at 2.6 Å", "on_the_relaxed_bare_face": "each element's outermost atom lies at a depth of 0.0 Å for N, 0.4 Å for C and 0.5 Å for Mg", "note": "The lattice lengths are the unstrained crystal's, and the bare levels the strained film's.", "hse06_gap_eV": 5.03, "r2scan_rvv10_gap_without_spin_orbit_coupling_eV": 4.21, "spin_orbit_coupling_included": false, "bare_ionisation_energy_eV": 6.18, "bare_electron_affinity_eV": 1.15}, "fit": "4 cells of MgCN₂(01-12) on 7 of WSe₂(0001), with [2-1-10] along [11-20], in 66.0 Å² and 196 atoms; the film is strained by +4.7% and −4.0% in the plane and +0.6% along its normal", "values": {"valence_offset_eV": -1.05, "conduction_offset_eV": 2.56, "work_of_separation_J_per_m2": 0.33, "shortest_distance_across_A": 3.23, "interface_dipole_eV": 0.01, "alignment": "straddling (type I), with the lower conduction edge in WSe₂ and the higher valence edge in WSe₂"}, "standard_errors": {}, "definitions": {"valence_offset_eV": "The film's valence edge less the substrate's.", "conduction_offset_eV": "The film's conduction edge less the substrate's.", "work_of_separation_J_per_m2": "The energy to part the interface into two relaxed slabs, with the film still strained.", "shortest_distance_across_A": "The shortest distance between an atom of the substrate and one of the film.", "interface_dipole_eV": "How far joining raises the film's levels against the substrate's, from where a common vacuum level puts them."}, "search": ["the learned potential PET-MAD, with D3's dispersion, relaxed 32 placings, and has a work of separation of 0.33 J/m² for this one", "WSe₂ ends, before relaxing and in one cell of its face, in Se, W at 1.7 Å", "MgCN₂ ends, before relaxing and in one cell of its face, in N, MgC at 0.5 Å, N at 0.9 Å, N at 2.6 Å"], "other_endings": [], "bonding": "shortest distance across 3.23 Å (N–Se, the film's atom first); contacts within 1.17 times their covalent radii and 0.7 Å of both atoms' shortest: none", "structure": {"cell_A": [[3.299, 0.0, 0.0], [-1.65, 20.001, 0.0], [0.0, 0.0, 56.0]], "symbols": "Se W Se Se W Se Se W Se Se W Se Se W Se Se W Se Se W Se Se W Se Se W Se Se W Se Se W Se Se W Se Se W Se Se W Se Se W Se Se W Se Se W Se Se W Se Se W Se Se W Se Se W Se Se W Se Se W Se Se W Se Se W Se Se W Se Se W Se Se W Se N Mg C N N Mg C N N Mg C N N Mg C N N Mg C N N Mg C N N Mg C N N Mg C N N Mg C N N Mg C N N Mg C N N Mg C N N Mg C N N Mg C N N Mg C N N Mg C N N Mg C N N Mg C N N Mg C N N Mg C N N Mg C N N Mg C N N Mg C N N Mg C N N Mg C N N Mg C N N Mg C N N Mg C N", "substrate_atoms": 84, "positions_from_the_learned_potential_A": [[1.66, 0.95, 6.76], [0.0, 1.9, 8.42], [1.65, 0.95, 10.08], [-0.0, 1.9, 13.4], [1.65, 0.95, 15.07], [-0.0, 1.9, 16.73], [1.65, 0.95, 19.94], [-0.0, 1.9, 21.61], [1.65, 0.95, 23.27], [1.66, 2.85, 26.47], [0.01, 1.91, 28.14], [1.66, 2.87, 29.8], [0.01, 3.8, 6.76], [1.65, 4.76, 8.42], [0.0, 3.8, 10.08], [1.65, 4.76, 13.4], [-0.0, 3.81, 15.07], [1.65, 4.76, 16.73], [-0.0, 3.81, 19.94], [1.65, 4.76, 21.61], [-0.0, 3.81, 23.27], [0.0, 5.72, 26.47], [1.65, 4.76, 28.12], [-0.0, 5.71, 29.79], [1.66, 6.66, 6.76], [0.0, 7.61, 8.42], [1.65, 6.66, 10.08], [-0.0, 7.62, 13.4], [1.65, 6.67, 15.07], [-0.0, 7.62, 16.73], [1.65, 6.67, 19.94], [-0.0, 7.62, 21.61], [1.65, 6.67, 23.27], [1.65, 8.57, 26.47], [0.0, 7.61, 28.13], [1.66, 8.57, 29.8], [0.01, 9.52, 6.76], [1.65, 10.47, 8.42], [0.0, 9.52, 10.08], [1.65, 10.48, 13.4], [-0.0, 9.52, 15.07], [1.65, 10.48, 16.73], [-0.0, 9.52, 19.94], [1.65, 10.48, 21.61], [-0.0, 9.52, 23.27], [-0.01, 11.43, 26.47], [1.64, 10.48, 28.13], [-0.01, 11.42, 29.79], [1.66, 12.37, 6.76], [0.0, 13.33, 8.42], [1.65, 12.37, 10.08], [-0.0, 13.33, 13.4], [1.65, 12.38, 15.07], [-0.0, 13.33, 16.73], [1.65, 12.38, 19.94], [-0.0, 13.33, 21.61], [1.65, 12.38, 23.27], [1.65, 14.28, 26.48], [-0.0, 13.33, 28.14], [1.65, 14.29, 29.8], [0.01, 15.23, 6.76], [1.65, 16.18, 8.42], [0.0, 15.23, 10.08], [1.65, 16.19, 13.4], [-0.0, 15.24, 15.07], [1.65, 16.19, 16.73], [-0.0, 15.24, 19.94], [1.65, 16.19, 21.61], [-0.0, 15.24, 23.27], [0.0, 17.14, 26.47], [1.65, 16.19, 28.13], [-0.0, 17.14, 29.79], [1.66, 18.09, 6.76], [0.0, 19.04, 8.42], [1.65, 18.09, 10.08], [-0.0, 19.05, 13.4], [1.65, 18.1, 15.07], [-0.0, 19.05, 16.73], [1.65, 18.1, 19.94], [-0.0, 19.05, 21.61], [1.65, 18.1, 23.27], [0.0, 0.0, 26.48], [0.0, 19.05, 28.13], [-1.65, 20.0, 29.8], [2.99, 0.78, 49.24], [-0.31, 19.49, 48.77], [-0.11, 1.91, 48.88], [0.1, 3.07, 48.49], [-0.32, 19.75, 46.66], [1.34, 18.37, 46.27], [1.55, 0.86, 46.21], [1.76, 1.98, 45.76], [1.35, 18.82, 44.15], [1.74, 2.4, 43.61], [1.53, 19.9, 43.62], [0.06, 0.98, 43.08], [1.68, 2.79, 41.52], [0.0, 1.37, 40.99], [-0.2, 18.87, 40.99], [-0.02, 19.95, 40.46], [-0.06, 1.77, 38.9], [1.57, 0.35, 38.36], [0.12, 2.85, 38.36], [1.54, 18.93, 37.83], [1.55, 0.76, 36.21], [1.55, 19.37, 35.72], [1.75, 1.88, 35.76], [1.96, 2.99, 35.31], [1.56, 19.65, 33.5], [1.94, 3.25, 33.19], [0.1, 0.81, 33.12], [0.29, 1.95, 32.78], [0.93, 15.78, 49.24], [-0.72, 14.49, 48.77], [1.13, 16.92, 48.88], [1.34, 18.07, 48.49], [-0.73, 14.75, 46.66], [0.93, 13.37, 46.27], [-0.51, 15.86, 46.21], [-0.3, 16.98, 45.76], [0.94, 13.82, 44.15], [-0.33, 17.4, 43.61], [1.12, 14.9, 43.62], [1.3, 15.98, 43.08], [-0.38, 17.79, 41.52], [1.24, 16.37, 40.99], [-0.62, 13.87, 40.99], [-0.43, 14.95, 40.46], [1.18, 16.77, 38.9], [-0.49, 15.35, 38.36], [1.36, 17.85, 38.36], [1.13, 13.93, 37.83], [-0.52, 15.76, 36.22], [1.15, 14.37, 35.73], [-0.3, 16.87, 35.77], [-0.08, 17.99, 35.33], [1.15, 14.67, 33.5], [-0.08, 18.25, 33.22], [1.37, 15.82, 33.12], [1.58, 16.96, 32.77], [0.51, 10.78, 49.24], [2.16, 9.49, 48.77], [0.72, 11.92, 48.88], [0.92, 13.07, 48.49], [2.16, 9.75, 46.66], [0.52, 8.37, 46.27], [2.37, 10.86, 46.21], [-0.71, 11.98, 45.76], [0.53, 8.82, 44.15], [-0.74, 12.4, 43.61], [0.71, 9.9, 43.62], [0.89, 10.98, 43.08], [-0.8, 12.79, 41.52], [0.83, 11.37, 40.99], [2.27, 8.87, 40.99], [2.45, 9.95, 40.46], [0.77, 11.77, 38.9], [2.39, 10.35, 38.36], [0.95, 12.85, 38.36], [0.72, 8.93, 37.83], [2.36, 10.76, 36.21], [0.72, 9.37, 35.71], [-0.71, 11.87, 35.77], [-0.49, 12.99, 35.33], [0.72, 9.68, 33.47], [-0.48, 13.26, 33.22], [0.96, 10.84, 33.1], [1.19, 11.98, 32.77], [0.1, 5.78, 49.24], [1.75, 4.49, 48.77], [0.3, 6.92, 48.88], [0.51, 8.07, 48.49], [1.75, 4.75, 46.66], [0.1, 3.37, 46.27], [1.96, 5.86, 46.21], [2.18, 6.98, 45.76], [0.11, 3.82, 44.15], [2.15, 7.4, 43.61], [0.29, 4.9, 43.62], [0.48, 5.98, 43.08], [2.09, 7.79, 41.52], [0.41, 6.37, 40.99], [1.86, 3.87, 40.99], [2.04, 4.95, 40.46], [0.36, 6.77, 38.9], [1.98, 5.35, 38.36], [0.54, 7.85, 38.36], [0.31, 3.93, 37.83], [1.95, 5.76, 36.2], [0.3, 4.37, 35.71], [2.16, 6.88, 35.76], [2.38, 7.99, 35.31], [0.3, 4.66, 33.46], [2.37, 8.27, 33.19], [0.52, 5.82, 33.11], [0.73, 6.97, 32.77]], "relaxed_positions_A": [[1.66, 0.95, 6.76], [0.0, 1.9, 8.42], [1.65, 0.95, 10.08], [0.0, 1.9, 13.4], [1.65, 0.95, 15.07], [0.0, 1.9, 16.73], [1.65, 0.95, 19.94], [0.0, 1.9, 21.61], [1.65, 0.95, 23.27], [1.66, 2.85, 26.51], [0.01, 1.91, 28.18], [1.66, 2.87, 29.84], [0.01, 3.8, 6.76], [1.65, 4.76, 8.42], [0.0, 3.8, 10.08], [1.65, 4.76, 13.4], [0.0, 3.81, 15.07], [1.65, 4.76, 16.73], [0.0, 3.81, 19.94], [1.65, 4.76, 21.61], [0.0, 3.81, 23.27], [0.0, 5.72, 26.5], [1.65, 4.76, 28.16], [-0.0, 5.7, 29.83], [1.66, 6.66, 6.76], [0.0, 7.61, 8.42], [1.65, 6.66, 10.08], [0.0, 7.62, 13.4], [1.65, 6.67, 15.07], [0.0, 7.62, 16.73], [1.65, 6.67, 19.94], [0.0, 7.62, 21.61], [1.65, 6.67, 23.27], [1.65, 8.57, 26.52], [0.01, 7.61, 28.18], [1.66, 8.58, 29.84], [0.01, 9.52, 6.76], [1.65, 10.47, 8.42], [0.0, 9.52, 10.08], [1.65, 10.48, 13.4], [0.0, 9.52, 15.07], [1.65, 10.48, 16.73], [0.0, 9.52, 19.94], [1.65, 10.48, 21.61], [0.0, 9.52, 23.27], [-0.01, 11.43, 26.51], [1.64, 10.48, 28.17], [-0.01, 11.41, 29.84], [1.66, 12.37, 6.76], [0.0, 13.33, 8.42], [1.65, 12.37, 10.08], [0.0, 13.33, 13.4], [1.65, 12.38, 15.07], [0.0, 13.33, 16.73], [1.65, 12.38, 19.94], [0.0, 13.33, 21.61], [1.65, 12.38, 23.27], [1.65, 14.28, 26.53], [0.0, 13.33, 28.19], [1.65, 14.29, 29.85], [0.01, 15.23, 6.76], [1.65, 16.18, 8.42], [0.0, 15.23, 10.08], [1.65, 16.19, 13.4], [0.0, 15.24, 15.07], [1.65, 16.19, 16.73], [0.0, 15.24, 19.94], [1.65, 16.19, 21.61], [0.0, 15.24, 23.27], [0.0, 17.14, 26.51], [1.65, 16.2, 28.18], [0.0, 17.15, 29.84], [1.66, 18.09, 6.76], [0.0, 19.04, 8.42], [1.65, 18.09, 10.08], [0.0, 19.05, 13.4], [1.65, 18.1, 15.07], [0.0, 19.05, 16.73], [1.65, 18.1, 19.94], [0.0, 19.05, 21.61], [1.65, 18.1, 23.27], [0.0, 0.0, 26.51], [0.0, 19.05, 28.17], [-1.64, 20.0, 29.84], [2.98, 0.79, 49.25], [-0.32, 19.51, 48.79], [-0.12, 1.93, 48.9], [0.09, 3.09, 48.5], [-0.32, 19.77, 46.67], [1.34, 18.39, 46.28], [1.54, 0.88, 46.22], [1.76, 2.0, 45.77], [1.35, 18.84, 44.16], [1.73, 2.42, 43.63], [1.53, 19.92, 43.63], [0.06, 1.0, 43.09], [1.67, 2.81, 41.53], [-0.0, 1.39, 41.0], [-0.21, 18.89, 41.0], [-0.03, 19.97, 40.47], [-0.06, 1.79, 38.91], [1.56, 0.37, 38.37], [0.12, 2.87, 38.38], [1.54, 18.95, 37.84], [1.54, 0.76, 36.21], [1.55, 19.37, 35.73], [1.75, 1.88, 35.77], [1.96, 3.0, 35.32], [1.56, 19.64, 33.5], [1.95, 3.24, 33.2], [0.1, 0.81, 33.13], [0.3, 1.95, 32.78], [0.92, 15.8, 49.25], [-0.73, 14.51, 48.79], [1.12, 16.93, 48.9], [1.33, 18.09, 48.5], [-0.73, 14.77, 46.67], [0.92, 13.39, 46.28], [-0.52, 15.88, 46.22], [-0.3, 17.0, 45.77], [0.93, 13.84, 44.16], [-0.33, 17.42, 43.63], [1.11, 14.92, 43.63], [1.3, 16.0, 43.09], [-0.39, 17.81, 41.53], [1.23, 16.39, 41.0], [-0.62, 13.89, 41.0], [-0.44, 14.97, 40.47], [1.18, 16.79, 38.91], [-0.5, 15.37, 38.37], [1.36, 17.87, 38.38], [1.13, 13.95, 37.84], [-0.52, 15.76, 36.22], [1.14, 14.37, 35.73], [-0.3, 16.87, 35.78], [-0.08, 17.99, 35.34], [1.15, 14.66, 33.52], [-0.08, 18.24, 33.23], [1.37, 15.82, 33.14], [1.59, 16.95, 32.78], [0.51, 10.8, 49.25], [2.16, 9.51, 48.79], [0.71, 11.93, 48.9], [0.92, 13.09, 48.5], [2.15, 9.77, 46.67], [0.51, 8.39, 46.28], [2.37, 10.88, 46.22], [-0.72, 12.0, 45.77], [0.52, 8.84, 44.16], [-0.74, 12.42, 43.63], [0.7, 9.92, 43.63], [0.88, 11.0, 43.09], [-0.8, 12.81, 41.53], [0.82, 11.39, 41.0], [2.27, 8.89, 41.0], [2.45, 9.97, 40.47], [0.76, 11.79, 38.91], [2.39, 10.37, 38.37], [0.94, 12.87, 38.38], [0.71, 8.95, 37.84], [2.36, 10.75, 36.21], [0.72, 9.37, 35.72], [-0.71, 11.87, 35.78], [-0.49, 12.99, 35.34], [0.71, 9.67, 33.48], [-0.48, 13.26, 33.23], [0.96, 10.83, 33.12], [1.2, 11.97, 32.78], [0.1, 5.79, 49.25], [1.75, 4.51, 48.79], [0.3, 6.93, 48.9], [0.51, 8.09, 48.5], [1.74, 4.77, 46.67], [0.1, 3.39, 46.28], [1.96, 5.88, 46.22], [2.17, 7.0, 45.77], [0.11, 3.84, 44.16], [2.14, 7.42, 43.63], [0.29, 4.92, 43.63], [0.47, 6.0, 43.09], [2.09, 7.81, 41.53], [0.41, 6.39, 41.0], [1.85, 3.89, 41.0], [2.04, 4.97, 40.47], [0.35, 6.79, 38.91], [1.97, 5.37, 38.37], [0.53, 7.87, 38.38], [0.3, 3.95, 37.84], [1.95, 5.76, 36.21], [0.3, 4.37, 35.71], [2.16, 6.88, 35.76], [2.38, 8.0, 35.32], [0.3, 4.66, 33.47], [2.37, 8.26, 33.2], [0.52, 5.82, 33.12], [0.73, 6.97, 32.78]], "largest_force_eV_per_A": 0.03}, "notes_on_the_results": {"warnings": ["The joined cell has rearranged, moving an atom of Se in WSe₂ by 1.9 Å, and another search could end elsewhere.", "Alone, the slab of WSe₂ has rearranged, moving an atom of Se by 1.9 Å, much as in the joined cell. Its bare levels are that slab's, and the work is measured against it."]}, "run_times": ["structure search with the learned potential PET-MAD and D3 (196 atoms): 1,024 s on 16 vCPUs (AMD EPYC).", "r²SCAN+rVV10 potentials and edges of a bulk crystal in our DFT code, 2 runs (4 to 6 atoms): 4 to 6 s each on 16 vCPUs (AMD EPYC).", "HSE06 band edges of a bulk crystal in our DFT code, 2 runs (4 to 6 atoms): 6 to 15 s each on 16 vCPUs (AMD EPYC).", "r²SCAN+rVV10 relaxation of a slab in our DFT code, 3 runs (84 to 196 atoms): 117 to 731 s each on 16 vCPUs (AMD EPYC).", "r²SCAN+rVV10 single point of a slab in our DFT code, 3 runs (84 to 196 atoms): 65 to 564 s each on 16 vCPUs (AMD EPYC)."]}